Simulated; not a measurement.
{"property": "nucleation of a metal on a surface: a small cluster, flat against heaped", "metal": "Mn", "atoms": 4, "substrate": "bare RuAl(110)", "series": ["Mn clusters on bare RuAl(110), by the number of atoms", "Clusters of 4 atoms on bare RuAl(110), by the metal", "Clusters of 4 Mn atoms, by the substrate"], "slab": "The slab was cut from the bulk crystal, with 4 atomic layers. The lowest 2 are held at the bulk's places. Its cell has 64 atoms. In r²SCAN+rVV10 this slab is slightly lower with weak magnetic moments, which may be an artefact of the functional.", "method": "Plane-wave PAW DFT, with a dipole correction, a 3×3 k-mesh and 0.15 eV of Gaussian smearing, from which the energies are extrapolated to none. PBEsol (cutoff 420 eV) chose the structures. r²SCAN+rVV10 (510 eV) and RPBE (420 eV) relaxed those again wherever they give a value, with no wider search. All are on r²SCAN+rVV10's lattice. In the DFT code each final energy had a search for lower electronic states with collinear spins, which doesn't try every magnetic order. There is no spin–orbit, zero-point or thermal term, and no vibrations were calculated. The free atom is in each method's lowest state, which needn't be the real atom's.", "search": "The learned potentials PET-MAD-S v1.6.0 and PET-OMat-S v1.0.0 (with D3) and a third one relaxed 450 random, grown and altered starts, and any that split or came within 4.3 Å of its periodic image was dropped. PBEsol at 420 eV on a 2×2 k-mesh shifted off Γ began to relax 16 of their low structures, and went on with 8, of which 3 had the full settings. A potential also chose some of the relaxations' steps, but every structure here ends on DFT's own forces (at most 0.06 eV/Å, or 0.08 in the other relaxed methods).", "definitions": "A cluster is heaped if an atom sits on top of others, or stands over 1.2 Å above one and clearly further from the slab, so an upright one counts. Any other is called flat, and can be tilted, puckered or even three-dimensional. Either may be a saddle. One under which a bond of the slab has parted counts apart, as reacted. Reactions, alloying and defects weren't searched for. But for their difference, the energies are of the lower of flat and heaped, and a positive binding is a gain.", "known_errors": "This method missed our own marks against measurements. In r²SCAN+rVV10, dimers' binding on metals had a median error of 47% (0.09 eV; always guessing the measured median gives 34%), too strong in 6 of 14, with the right sign in 10 of 11 changes over 0.1 eV. Lone atoms' binding, nearly all on metals, had a median error of 26% (0.53 eV; always guessing the measured median gives 15%), too strong in 21 of 26, with the right sign in 48 of 62 changes over 0.1 eV. Whether the flat cluster of six is the lower gave the observed wetting in 50 of 59 pairs, and wrongly said 'wets' in 9 and 'does not wet' in 0, while guessing that metals alone are wetted gets 50. No nitride, silica or passivated face was among these. A search of twice the effort from another seed, on 25 random pairs of this sort, ended over 0.1 eV lower for 8 of 129 structures and as much higher for 1 (by at most 1.2 eV, or 11% of that one's binding against free atoms). It found 6 forms that the first hadn't, and missed 3. With a denser mesh (and a metal one layer thicker) or a wider sheet, the binding per atom of 12 clusters of four against free atoms moved by at most 0.09 eV (2%). Heaped less flat moved by at most 0.11 eV (10% of its mean size), but for one case whose new search missed the lowest heap, by 2.0 eV.", "doubts": ["Some of these results are doubtful; see the notes after them."], "energies_eV": {"heaped less flat, for the whole cluster (positive if flat is lower)": {"PBEsol": 1.81, "r²SCAN+rVV10": 1.86, "RPBE": 1.53}, "binding per atom, against lone adatoms": {"PBEsol": 0.12, "r²SCAN+rVV10": 0.08, "RPBE": 0.07}, "binding of the last atom, against a lone adatom": {"PBEsol": 0.23, "r²SCAN+rVV10": -0.11, "RPBE": 0.01}, "binding per atom, against free atoms": {"PBEsol": 4.01, "r²SCAN+rVV10": 3.57, "RPBE": 3.03}, "binding against two clusters, of 2 and 2 atoms": {"PBEsol": 0.24, "r²SCAN+rVV10": -0.16, "RPBE": 0.02}}, "agreement_on_the_sign": {"heaped less flat, for the whole cluster (positive if flat is lower)": "all 3 methods agree", "binding per atom, against lone adatoms": "all 3 methods agree"}, "structures_in_PBEsol": {"surface_cell_ang": [[11.91, 0.0], [-5.95, 8.42]], "flat": {"shape": "planar", "raised_atoms": 0, "distances_between_neighbours_ang": [2.46, 2.47, 2.51, 3.08], "each_atom's_nearest_in_the_slab_ang": ["Ru 2.41, Ru 2.41, Al 2.74", "Al 2.55, Al 2.56, Ru 2.66, Ru 2.83", "Ru 2.37, Ru 2.44", "Ru 2.41, Ru 2.43, Al 2.72"], "heights_over_the_clean_slab's_highest_atom_but_H_ang": [1.88, 1.89, 1.87, 1.9], "largest_move_of_a_slab_atom_but_H_ang": 0.15, "bader_charge_e": 0.69, "atoms'_Hirshfeld_moments_muB": [3.7, -3.4, 3.6, 3.7], "moment_of_the_cell_muB": 7.1, "work_function_eV": 4.1, "binding_within_the_cluster_lifted_off_and_frozen_eV": 4.04, "binding_of_that_frozen_cluster_to_the_slab_eV": 11.98, "distance_to_its_periodic_image_ang": 5.4, "atoms_from_its_middle_ang": ["Mn -1.96 1.46 -0.01", "Mn -0.41 -0.52 0.01", "Mn 1.24 -2.35 -0.02", "Mn 1.12 1.41 0.02"], "nearest_slab_atoms_ang": ["Ru 2.66 -2.56 -1.90", "Ru -3.45 1.68 -1.88", "Ru -0.40 1.63 -1.84", "Ru 2.60 1.71 -1.88", "Ru -0.43 -2.47 -1.79", "Al -2.02 -0.45 -1.97", "Al 1.21 -0.44 -1.98", "Al 1.06 -4.60 -1.83", "Al -1.89 3.73 -1.84", "Al 1.06 3.79 -1.84"]}, "heaped": {"shape": "three-dimensional", "raised_atoms": 1, "distances_between_neighbours_ang": [2.4, 2.4, 2.4, 2.76, 2.76, 2.93], "each_atom's_nearest_in_the_slab_ang": ["Ru 2.36, Ru 2.40, Al 2.64", "Ru 2.36, Ru 2.40, Al 2.64", "Ru 3.73", "Ru 2.44, Al 2.56, Al 2.56"], "heights_over_the_clean_slab's_highest_atom_but_H_ang": [1.81, 1.81, 3.6, 1.9], "largest_move_of_a_slab_atom_but_H_ang": 0.11, "bader_charge_e": 0.43, "atoms'_Hirshfeld_moments_muB": [3.2, 3.2, -3.7, 3.5], "moment_of_the_cell_muB": 6.4, "work_function_eV": 3.9, "binding_within_the_cluster_lifted_off_and_frozen_eV": 5.07, "binding_of_that_frozen_cluster_to_the_slab_eV": 9.15, "distance_to_its_periodic_image_ang": 7.6, "atoms_from_its_middle_ang": ["Mn -1.47 0.74 -0.47", "Mn 1.47 0.74 -0.47", "Mn 0.00 0.11 1.32", "Mn 0.00 -1.59 -0.38"], "nearest_slab_atoms_ang": ["Ru 0.00 1.00 -2.31", "Ru -3.01 1.03 -2.28", "Ru 3.01 1.03 -2.28", "Ru 0.00 -3.16 -2.24", "Al -1.59 -1.13 -2.33", "Al 1.59 -1.13 -2.33", "Al 1.49 3.12 -2.22", "Al -1.49 3.12 -2.22"]}}, "lone_adatom": {"binding_against_the_free_atom_eV": {"PBEsol": 3.89, "r²SCAN+rVV10": 3.49, "RPBE": 2.96}, "in_PBEsol": {"each_atom's_nearest_in_the_slab_ang": ["Ru 2.37, Ru 2.37"], "heights_over_the_clean_slab's_highest_atom_but_H_ang": [1.83], "largest_move_of_a_slab_atom_but_H_ang": 0.04, "bader_charge_e": 0.31, "atoms'_Hirshfeld_moments_muB": [3.9], "moment_of_the_cell_muB": 3.5, "work_function_eV": 4.34}}, "free_atom's_unpaired_electrons": {"PBEsol": 5.0, "r²SCAN+rVV10": 5.0, "RPBE": 5.0}, "clean_slab_in_PBEsol": {"work_function_eV": 4.78}, "other_runs": "Those of the lone adatom, the clean slab and the other references are in this pair's record of two atoms, and each smaller cluster's in its own.", "notes_on_the_results": {"doubts": ["With 4 Mn a learned potential gave a lower structure that came too near its periodic image, such as an endless chain, so a larger cell may hold a lower and longer shape.", "The program questioned the state or energy of the lone adatom in r²SCAN+rVV10 (lower_energy_magnetic_state), the flat cluster of 3 in r²SCAN+rVV10 (unconfirmed_state), the heaped cluster in r²SCAN+rVV10 (lower_energy_magnetic_state) and the clean slab in r²SCAN+rVV10 (lower_energy_magnetic_state).", "The clean slab is magnetic in r²SCAN+rVV10, which may be an artefact, and the energies there include whatever of that magnetism the metal quenches."]}, "run_times": ["relaxations with a learned potential, and not DFT, 5 runs (68 atoms): 1 to 17 s each on one shared H100.", "search for a cluster's structures on the learned potential PET-MAD-S v1.6.0 (68 atoms): 427 s on 8 vCPUs (AMD EPYC).", "search for a cluster's structures on the learned potential PET-OMat-S v1.0.0 (68 atoms): 272 s on 8 vCPUs (AMD EPYC).", "PBEsol points of a first look at a cluster, in the DFT code, 6 runs (68 atoms): 12 to 14 s each on one H100.", "PBEsol points of a first look at a cluster (first steps chosen on PET-MAD-S v1.6.0, corrected to them), in the DFT code, 6 runs (68 atoms): 21 to 30 s each on one H100.", "PBEsol points of a first look at a cluster (first steps chosen on PET-OMat-S v1.0.0, corrected to them), in the DFT code, 4 runs (68 atoms): 18 to 19 s each on one H100.", "PBEsol points that relax a cluster (first steps chosen on PET-OMat-S v1.0.0, corrected to them), in the DFT code, 2 runs (68 atoms): 19 to 23 s each on one H100.", "PBEsol points that relax a cluster, in the DFT code, 2 runs (68 atoms): 16 s each on one H100.", "PBEsol points that relax a cluster (first steps chosen on PET-MAD-S v1.6.0, corrected to them), in the DFT code, 4 runs (68 atoms): 27 to 33 s each on one H100.", "PBEsol points that relax a cluster, with the search for lower states (first steps chosen on PET-OMat-S v1.0.0, corrected to them), in the DFT code (68 atoms): 38 s on one H100.", "PBEsol points that relax a cluster, with the search for lower states, in the DFT code (68 atoms): 29 s on one H100.", "PBEsol points that relax a cluster, with the search for lower states (first steps chosen on PET-MAD-S v1.6.0, corrected to them), in the DFT code (68 atoms): 36 s on one H100.", "r²SCAN+rVV10 points that relax a cluster, with the search for lower states (first steps chosen on PET-OMat-S v1.0.0, corrected to them), in the DFT code (68 atoms): 51 s on one H100.", "RPBE points that relax a cluster, with the search for lower states (first steps chosen on PET-OMat-S v1.0.0, corrected to them), in the DFT code (68 atoms): 42 s on one H100.", "PBEsol single points of a cluster lifted off its slab, with the search for lower states, in the DFT code, 2 runs (4 atoms): 13 to 17 s each on one H100.", "r²SCAN+rVV10 points that relax a cluster, with the search for lower states, in the DFT code (68 atoms): 54 s on one H100.", "RPBE points that relax a cluster, with the search for lower states, in the DFT code (68 atoms): 38 s on one H100."]}